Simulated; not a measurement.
{"property": "how strain changes a point defect's energies", "host": "zircon-type HfSiO4", "formula": "HfSiO4", "defect": "La on a site of Hf paired with Y on a site of Hf", "symbol": "La_Hf–Y_Hf", "method": "Plane-wave PAW DFT, in a supercell of 180 sites with one k-point away from Γ, Gaussian smearing of 0.01 eV and no symmetry, at 0 K and without vibrations, dispersion or spin–orbit coupling. Each charge starts from its own lowest site, structure and spin, which a search of many sites, rebonded shapes and random moves had found in r²SCAN and HSE06, without strain and with an older build. HSE06 relaxed the atoms to 0.005 eV/Å without strain, and to 0.01 at each strain of the series. DD-r²SCAN, r²SCAN and HSEsol each moved the atoms again, without strain. Each method has its own lattice and elastic constants, and its cutoff's middle is 510 eV in HSE06, 570 eV in DD-r²SCAN, 570 eV in r²SCAN and 570 eV in HSEsol. DD-r²SCAN is a dielectric-dependent global hybrid on r²SCAN, whose 26.9% of exact exchange is the inverse of r²SCAN's optical permittivity. Each relaxed cell was searched for lower electronic states, with an open shell's net spin held. A strained one starts from the unstrained structure and magnetic order, so another form may come lower under strain. Dipoles come from the stress less the perfect supercell's, averaged over the defect's own symmetry. Charged formation energies have Kumagai and Oba's correction, with r²SCAN's static permittivity and its slope in the strain. Their dipoles take the band edge's own slope, in place of the program's estimated offset.", "known_error": "Against measurements, and as a share of their mean size, HSE06 missed the volumes of 12 dopants in Si, Ge, GaAs and diamond by 20% on average, the pressure shifts of 16 levels in Si, Ge, GaAs and InP by 19%, and the traceless dipoles of 6 defects in Si and diamond by 26%, with every clear sign right. Most of those levels' shifts are largely the band's own. No other host was checked, and so no oxide or nitride.", "definitions": "Strain and stress are positive in tension. The conventional cell's a lies along x and its b in the plane of x and y, and tensors are listed as xx, yy, zz, yz, xz and xy. The elastic dipole is minus the formation energy's slope in the strain, with the atoms' chemical potentials fixed. The relaxation volume is that energy's slope in the pressure, where 1 Å³ is 6.24 meV/GPa. It's the crystal's change of volume at a fixed number of sites. An atom's listed neighbours are only its nearest, and may leave out bonds that are over about a tenth longer. A charged defect's values depend on where its electrons go, and have the Fermi level tied to the valence band's top unless they name the conduction band. Where a strain splits either edge, dipoles and slopes take its mean, while the series takes the highest valence state and the lowest conduction one. Under biaxial strain the crystal is a film on the named plane with a free face, and under uniaxial stress a bar along the named direction with free sides, both by linear elasticity. Slopes are for the printed orientation under each equivalent plane or direction. The series takes at each sign the one that lowers the energy most, as if the defect could turn. Each charge is oriented and turned by itself, so the difference of two charges' printed slopes needn't be a level's. The values hold only for the printed form and its copies under the host's symmetry. Any form on an unlike site or along an unlike bond wasn't strained, though it can lie close in energy and have slopes of the other sign.", "notes": ["By the search it can also take the charge -2, at which it wasn't strained.", "All the methods share a supercell and k-point that needn't have the host's symmetry. Where an unpaired electron has nearly equal orbitals to choose from, that can pick one or turn the dipole.", "r²SCAN has no value for the charge +1, since an atom moved 0.43 Å from HSE06's structure.", "r²SCAN has no value for the charge 0, since an atom moved 0.45 Å from HSE06's structure.", "r²SCAN has no value for the charge -1, since its spin was shared out differently.", "At a biaxial strain of +2% in HSE06, the charge -1 may have changed its form, as an atom moved 0.27 Å and its spin moved."], "host_crystal": {"space_group": "I4_1/amd", "a_b_c_Å": {"HSE06": [6.591, 6.591, 5.958], "DD-r²SCAN": [6.552, 6.552, 5.937], "r²SCAN": [6.581, 6.581, 5.971], "HSEsol": [6.547, 6.547, 5.927]}, "volume_per_atom_Å3": {"HSE06": 10.78, "DD-r²SCAN": 10.62, "r²SCAN": 10.78, "HSEsol": 10.58}, "bulk_modulus_GPa": {"HSE06": 231, "DD-r²SCAN": 248, "r²SCAN": 235, "HSEsol": 244}, "elastic_constants_in_HSE06_GPa": {"C11": 438, "C12": 66, "C13": 155, "C33": 507, "C44": 116, "C66": 53}, "band_gap_eV": {"HSE06": 7.24, "DD-r²SCAN": 8.67, "r²SCAN": 5.99, "HSEsol": 7.25}, "gap_under_pressure_meV_per_GPa": {"HSE06": 24.6, "DD-r²SCAN": 24.3, "r²SCAN": 24.8, "HSEsol": 22.5}, "dipole_to_add_per_unit_charge_for_the_conduction_band_in_HSE06_eV": [5.8, 5.8, 5.3, 0.0, 0.0, 0.0]}, "states": [{"charge": 1, "net_spin_μB": 3, "structure_in_HSE06": {"point_group_within_0.04_Å": "1", "in_words": "One La has 8 O at 2.31 to 2.54 Å and 2 Si at 3.06 to 3.15 Å, and lies on a site of Hf, which in the perfect crystal has 8 neighbours at a mean 2.19 Å. One Y has 7 O at 2.16 to 2.35 Å, 1 O at 2.68 Å and 1 Si at 3.00 Å, and lies on a site of Hf, which in the perfect crystal has 8 neighbours at a mean 2.19 Å. The host's other largest moves are O by 0.53 Å, O by 0.48 Å, O by 0.40 Å and O by 0.39 Å. The largest moments, in μB, are 0.49 on O, 0.47 on O, 0.35 on O and 0.31 on O.", "nearest_atoms_Å": ["La -1.68 0.04 0.77", "Y 1.68 -0.04 -0.77", "O 3.81 -0.03 -1.08", "O 1.60 -2.20 -0.34", "O 1.53 2.16 -0.34", "O 0.64 -0.06 1.20", "O -0.47 0.18 -1.47", "O -3.95 -0.02 1.15", "O -1.68 -2.24 0.36", "O 1.45 1.19 -2.73", "O 1.61 -1.31 -2.74", "O -1.68 2.44 0.45", "O -1.71 1.24 2.87", "O -1.70 -1.31 2.82", "O -3.00 -0.02 -1.30", "O 3.07 0.18 1.51", "Si 1.53 -0.09 -3.76", "Si -1.72 -0.07 3.83", "Si -1.83 0.00 -2.38", "O 4.80 1.14 2.67"]}, "Bader_charges_and_volumes_in_HSE06": "La +2.28 e and 16.0 Å³; Y +2.32 e and 11.2 Å³; the perfect host's Hf +2.85 e and 9.4 Å³; the perfect host's O -1.54 e and 13.1 Å³; the perfect host's Si +3.30 e and 2.8 Å³", "elastic_dipole_eV": {"HSE06": [35.6, 39.6, 46.8, 0.4, 1.5, -1.7], "DD-r²SCAN": [42.0, 41.0, 50.4, 0.7, 0.2, -1.0], "HSEsol": [35.7, 40.2, 46.6, 0.5, 1.9, -1.8]}, "relaxation_volume_Å3": {"HSE06": 27.5, "DD-r²SCAN": 28.1, "HSEsol": 26.2}, "relaxation_volume_with_the_Fermi_level_at_the_conduction_band_Å3": {"HSE06": 31.4, "DD-r²SCAN": 32.0, "HSEsol": 29.8}, "slopes_of_the_formation_energy": {"meV_per_%_of_biaxial_strain": {"(0 0 1)": {"HSE06": -466, "DD-r²SCAN": -523, "HSEsol": -474}}, "meV_per_%_of_strain_under_uniaxial_stress": {"[1 0 0]": {"HSE06": -201, "DD-r²SCAN": -253, "HSEsol": -200}, "[0 1 0]": {"HSE06": -243, "DD-r²SCAN": -243, "HSEsol": -247}}}}, {"charge": 0, "net_spin_μB": 2, "structure_in_HSE06": {"point_group_within_0.04_Å": "1", "in_words": "One Y has 7 O at 2.20 to 2.31 Å, 1 O at 2.60 Å and 1 Si at 2.92 Å, and lies on a site of Hf, which in the perfect crystal has 8 neighbours at a mean 2.19 Å. One La has 8 O at 2.29 to 2.48 Å and 2 Si at 3.05 to 3.10 Å, and lies on a site of Hf, which in the perfect crystal has 8 neighbours at a mean 2.19 Å. The host's other largest moves are O by 0.55 Å and O by 0.41 Å. The largest moments, in μB, are 0.52 on O, 0.43 on O and 0.34 on O.", "nearest_atoms_Å": ["Y 1.66 0.03 -0.79", "La -1.66 -0.03 0.79", "O -0.48 -0.04 -1.27", "O 3.85 0.01 -1.03", "O 1.63 2.20 -0.29", "O 1.63 -2.15 -0.28", "O -3.91 0.01 1.20", "O 0.68 0.02 1.27", "O 1.66 1.29 -2.72", "O -1.66 2.26 0.44", "O 1.70 -1.24 -2.72", "O -1.68 -2.46 0.50", "O -1.63 -1.25 2.92", "O -3.00 0.00 -1.27", "O -1.64 1.30 2.88", "O 2.99 0.02 1.45", "Si 1.64 0.03 -3.71", "Si -1.73 0.01 -2.26", "Si -1.65 0.06 3.88", "O -1.41 -4.80 0.03"]}, "Bader_charges_and_volumes_in_HSE06": "Y +2.32 e and 11.0 Å³; La +2.27 e and 15.8 Å³", "elastic_dipole_eV": {"HSE06": [36.7, 36.5, 48.7, -0.3, 0.5, 0.9], "DD-r²SCAN": [40.6, 40.3, 51.5, 0.0, 0.4, -0.1], "HSEsol": [36.5, 36.9, 48.2, -0.4, 0.4, 1.0]}, "relaxation_volume_Å3": {"HSE06": 27.2, "DD-r²SCAN": 27.7, "HSEsol": 25.8}, "slopes_of_the_formation_energy": {"meV_per_%_of_biaxial_strain": {"(0 0 1)": {"HSE06": -434, "DD-r²SCAN": -495, "HSEsol": -439}}, "meV_per_%_of_strain_under_uniaxial_stress": {"[1 0 0]": {"HSE06": -208, "DD-r²SCAN": -236, "HSEsol": -205}, "[0 1 0]": {"HSE06": -206, "DD-r²SCAN": -233, "HSEsol": -210}}}}, {"charge": -1, "net_spin_μB": 1, "structure_in_HSE06": {"point_group_within_0.04_Å": "m", "in_words": "One La has 8 O at 2.30 to 2.47 Å and 2 Si at 3.05 to 3.07 Å, and lies on a site of Hf, which in the perfect crystal has 8 neighbours at a mean 2.19 Å. One Y has 7 O at 2.19 to 2.31 Å, 1 O at 2.58 Å and 1 Si at 2.92 Å, and lies on a site of Hf, which in the perfect crystal has 8 neighbours at a mean 2.19 Å. The largest moments, in μB, are 0.39 on O and 0.37 on O.", "nearest_atoms_Å": ["La -1.66 0.00 0.79", "Y 1.66 0.00 -0.79", "O -0.48 -0.01 -1.28", "O 3.85 0.00 -1.05", "O 1.63 2.18 -0.30", "O 1.64 -2.17 -0.30", "O 0.68 0.01 1.27", "O -3.93 0.00 1.18", "O -1.66 2.28 0.44", "O -1.64 -2.29 0.44", "O 1.68 1.27 -2.72", "O 1.68 -1.26 -2.72", "O -1.63 -1.29 2.89", "O -1.63 1.28 2.89", "O -3.01 0.00 -1.28", "O 2.98 0.01 1.42", "Si 1.64 0.00 -3.72", "Si -1.73 -0.01 -2.25", "Si -1.65 0.00 3.86"]}, "Bader_charges_and_volumes_in_HSE06": "La +2.26 e and 15.6 Å³; Y +2.31 e and 11.0 Å³", "elastic_dipole_eV": {"HSE06": [35.4, 38.3, 43.9, 0.0, 0.5, 0.0], "DD-r²SCAN": [37.9, 40.9, 46.7, 0.0, 0.9, 0.0], "HSEsol": [35.3, 39.1, 43.2, 0.0, 0.6, 0.0]}, "relaxation_volume_Å3": {"HSE06": 26.6, "DD-r²SCAN": 26.5, "HSEsol": 25.3}, "relaxation_volume_with_the_Fermi_level_at_the_conduction_band_Å3": {"HSE06": 22.6, "DD-r²SCAN": 22.6, "HSEsol": 21.7}, "slopes_of_the_formation_energy": {"meV_per_%_of_biaxial_strain": {"(0 0 1)": {"HSE06": -468, "DD-r²SCAN": -504, "HSEsol": -479}}, "meV_per_%_of_strain_under_uniaxial_stress": {"[1 0 0]": {"HSE06": -207, "DD-r²SCAN": -222, "HSEsol": -206}, "[0 1 0]": {"HSE06": -238, "DD-r²SCAN": -255, "HSEsol": -246}}}}], "levels": [{"transition": "(+1/0)", "above_the_valence_band_eV": {"HSE06": 0.25, "DD-r²SCAN": 0.92, "HSEsol": 0.23}, "growth_of_its_distance_from_the_valence_band_meV_per_GPa": {"HSE06": -2, "DD-r²SCAN": -2, "HSEsol": -2}, "growth_of_its_distance_from_the_conduction_band_meV_per_GPa": {"HSE06": 26, "DD-r²SCAN": 27, "HSEsol": 25}}, {"transition": "(0/-1)", "above_the_valence_band_eV": {"HSE06": 0.5, "DD-r²SCAN": 1.19, "HSEsol": 0.47}, "growth_of_its_distance_from_the_valence_band_meV_per_GPa": {"HSE06": -4, "DD-r²SCAN": -8, "HSEsol": -3}, "growth_of_its_distance_from_the_conduction_band_meV_per_GPa": {"HSE06": 28, "DD-r²SCAN": 32, "HSEsol": 26}}], "agreement_of_the_methods": "Each of the defect's volumes and slopes has 3 methods. Of the 17 that aren't close to zero, they agree on every sign, and their range is a median 7% of the largest size. They agree on the order of the charges' volumes.", "series_in_HSE06": {"hydrostatic_pressure": {"volume_change_%": [-1.5, 0.0, 1.5], "pressure_GPa": [3.61, 0.0, -3.33], "band_gap_eV": [7.323, 7.238, 7.152], "charge_+1": {"change_in_formation_energy_meV": [595, 0, -588], "the_same_at_the_conduction_band_meV": [680, 0, -674], "mean_distance_from_La_to_its_8_nearest_O_Å": [2.395, 2.41, 2.424], "mean_distance_from_Y_to_its_7_nearest_O_Å": [2.241, 2.254, 2.268]}, "charge_0": {"change_in_formation_energy_meV": [590, 0, -587], "mean_distance_from_Y_to_its_7_nearest_O_Å": [2.24, 2.252, 2.264], "mean_distance_from_La_to_its_8_nearest_O_Å": [2.384, 2.4, 2.416]}, "charge_-1": {"change_in_formation_energy_meV": [578, 0, -574], "mean_distance_from_La_to_its_8_nearest_O_Å": [2.371, 2.386, 2.402], "mean_distance_from_Y_to_its_7_nearest_O_Å": [2.24, 2.252, 2.263]}, "(+1/0)_above_the_valence_band_eV": [0.246, 0.251, 0.253], "(0/-1)_above_the_valence_band_eV": [0.49, 0.501, 0.514]}, "biaxial_strain_on_(0 0 1)": {"strain_%": [-2.0, -1.0, 0.0, 1.0, 2.0], "stress_GPa": [-9.11, -4.33, 0.0, 3.88, 7.31], "volume_change_per_unit_strain": 1.39, "band_gap_eV": [7.374, 7.32, 7.238, 7.15, 7.062], "rise_of_the_valence_top_beyond_its_mean_slope_meV": [-2, 1, 0, 5, 11], "charge_+1": {"change_in_formation_energy_meV": [964, 478, 0, -451, -876], "the_same_at_the_conduction_band_meV": [1100, 559, 0, -540, -1052], "mean_distance_from_La_to_its_8_nearest_O_Å": [2.39, 2.4, 2.41, 2.42, 2.43], "mean_distance_from_Y_to_its_7_nearest_O_Å": [2.23, 2.242, 2.254, 2.267, 2.28]}, "charge_0": {"change_in_formation_energy_meV": [905, 444, 0, -446, -863], "mean_distance_from_Y_to_its_7_nearest_O_Å": [2.23, 2.241, 2.252, 2.261, 2.273], "mean_distance_from_La_to_its_8_nearest_O_Å": [2.378, 2.389, 2.4, 2.416, 2.426]}, "charge_-1": {"change_in_formation_energy_meV": [985, 478, 0, -471, -925], "mean_distance_from_La_to_its_8_nearest_O_Å": [2.365, 2.376, 2.386, 2.403, 2.413], "mean_distance_from_Y_to_its_7_nearest_O_Å": [2.229, 2.241, 2.252, 2.26, 2.272]}, "(+1/0)_above_the_valence_band_eV": [0.192, 0.218, 0.251, 0.256, 0.264], "(0/-1)_above_the_valence_band_eV": [0.581, 0.535, 0.501, 0.476, 0.439]}, "uniaxial_stress_along_[1 0 0]_unless_another_is_named": {"strain_%": [-1.0, 0.0, 1.0], "stress_GPa": [-4.05, 0.0, 3.74], "volume_change_per_unit_strain": 0.66, "band_gap_eV": [7.277, 7.238, 7.197], "charge_+1": {"direction": ["[1 0 0]", null, "[0 1 0]"], "change_in_formation_energy_meV": [200, 0, -242], "the_same_at_the_conduction_band_meV": [239, 0, -284], "mean_distance_from_La_to_its_8_nearest_O_Å": [2.406, 2.41, 2.416], "mean_distance_from_Y_to_its_7_nearest_O_Å": [2.249, 2.254, 2.261]}, "charge_0": {"direction": ["[0 1 0]", null, "[1 0 0]"], "change_in_formation_energy_meV": [210, 0, -221], "mean_distance_from_Y_to_its_7_nearest_O_Å": [2.245, 2.252, 2.254], "mean_distance_from_La_to_its_8_nearest_O_Å": [2.395, 2.4, 2.41]}, "charge_-1": {"direction": ["[1 0 0]", null, "[0 1 0]"], "change_in_formation_energy_meV": [208, 0, -233], "mean_distance_from_La_to_its_8_nearest_O_Å": [2.381, 2.386, 2.391], "mean_distance_from_Y_to_its_7_nearest_O_Å": [2.248, 2.252, 2.258]}, "(+1/0)_above_the_valence_band_eV": [0.261, 0.251, 0.273], "(0/-1)_above_the_valence_band_eV": [0.5, 0.501, 0.489]}}, "run_times": ["HSE06 relaxation and search for lower states of the perfect supercell, in the DFT code (180 atoms): 38 s on one H200.", "HSE06 relaxation and search for lower states, in the DFT code, 4 runs (180 atoms): 59 to 89 s each on one H100.", "HSE06 relaxations and searches for lower states under strain of the perfect supercell, in the DFT code, 4 runs (180 atoms): 69 to 143 s each on one H200.", "HSE06 relaxations and searches for lower states under strain, in the DFT code, 3 runs (180 atoms): 340 to 382 s each on one H100.", "DD-r²SCAN relaxation and search for lower states of the perfect supercell, in the DFT code (180 atoms): 55 s on one H200.", "DD-r²SCAN relaxation and search for lower states, in the DFT code, 3 runs (180 atoms): 101 to 146 s each on one H100.", "r²SCAN relaxation and search for lower states of the perfect supercell, in the DFT code (180 atoms): 201 s on 16 vCPUs (AMD EPYC).", "r²SCAN relaxation and search for lower states, in the DFT code, 3 runs (180 atoms): 662 to 1,120 s each on 16 vCPUs (AMD EPYC 9755, Intel Xeon 6975P-C).", "HSEsol relaxation and search for lower states of the perfect supercell, in the DFT code (180 atoms): 69 s on one H100.", "HSEsol relaxation and search for lower states, in the DFT code, 3 runs (180 atoms): 71 to 123 s each on one H100."]}